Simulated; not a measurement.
{"formula": "Mn2Rh4GaGe", "space_group": "R-3m", "property": "orbital make-up of the electronic states", "method": {"name": "r²SCAN, with Löwdin's projections of the states", "program": "our DFT code", "known_error": "In our tests on 61 crystals, our DFT code and VASP agreed within 0.05 eV on a centre and 1 point on a share nine times in ten, but another choice of orbitals often changes a share by 10 to 60% of itself, and typically moves a centre by 0.1 eV, or by 0.3 for an early metal's d and 0.7 for a metal's p."}, "notes": ["Our DFT code projects the states on free atoms' orbitals, made orthogonal by Löwdin's method, and our own script averages over energy, so counts and shares are approximate.", "A shell's centre is the mean energy of the middle 80% of its filled states, over all its element's atoms, and its marks are the means around their 10% and 90% points. Its count includes its share of the bonds, so a formally empty shell has one too.", "Energies are from the Fermi level, and states are counted down to −12 eV, or −17 for Ga 4s, Ga 4p, Ge 4s and Ge 4p. A shell may have gaps between its marks, so its centre is a mean and needn't be a level. Weight in a distant band can pull a mark far out, and the centre too.", "Densities of states are of both spins, and are converged to about 5%, except beside narrow peaks and in dips. Those at the Fermi level are averaged over about 0.1 eV, so beside a steep edge they take in its tail.", "The rest of the states lies in shells that aren't named, such as most elements' outer s, or in no orbital, as between the atoms. Most metals' empty p shells aren't projected on, so their neighbours' counts and shares take in part of that weight.", "The remaining notes are on the crystal's structure and ground state.", "r²SCAN can give a metal moments that are too large, or that the real one lacks, and can choose the wrong order."], "values": {"filled_shells": {"Mn 3d": {"electrons_per_atom": 5.5, "centre_eV": -2.8, "lower_mark_eV": -4.8, "upper_mark_eV": -0.9}, "Rh 4d": {"electrons_per_atom": 8.4, "centre_eV": -2.94, "lower_mark_eV": -5.2, "upper_mark_eV": -1.1}, "Ga 4s": {"electrons_per_atom": 1.2, "centre_eV": -7.55, "lower_mark_eV": -8.8, "upper_mark_eV": -2.5}, "Ga 4p": {"electrons_per_atom": 2.3, "centre_eV": -4.04, "lower_mark_eV": -6.1, "upper_mark_eV": -1.4}, "Ge 4s": {"electrons_per_atom": 1.4, "centre_eV": -9.96, "lower_mark_eV": -11.0, "upper_mark_eV": -4.3}, "Ge 4p": {"electrons_per_atom": 2.8, "centre_eV": -4.7, "lower_mark_eV": -6.4, "upper_mark_eV": -1.6}}, "states_at_the_fermi_level_per_eV_per_atom": 0.14, "mean_states_per_eV_per_atom_in_ranges_from_the_fermi_level": {"−1.5 to 0 eV": 0.65, "−0.3 to 0 eV": 0.16, "0 to 0.3 eV": 0.14, "0 to 1.5 eV": 0.42}, "shares_at_the_fermi_level_percent": {"Rh 4d": 45, "Mn 3d": 26, "Ge 4p": 9, "Ga 4p": 7, "Ge 4s": 1, "Ga 4s": 1, "the rest": 11}, "states_at_the_fermi_level_per_eV_per_atom_of_its_element": {"Mn 3d": 0.14, "Rh 4d": 0.12, "Ga 4s": 0.011, "Ga 4p": 0.081, "Ge 4s": 0.012, "Ge 4p": 0.1}}, "structure": {"cell": {"a": 4.261, "c": 20.856}, "sites": [["Mn", "6c", 0, 0, 0.2515], ["Rh", "6c", 0, 0, 0.1261], ["Rh", "6c", 0, 0, 0.3764], ["Ga", "3a", 0, 0, 0], ["Ge", "3b", 0, 0, 0.5]], "relaxed_in": "r²SCAN", "starting_structure": "a guess, made by putting other elements into another crystal's structure, and relaxing or resizing it with learned potentials"}, "ground_state": {"method": "r²SCAN", "program": "our DFT code", "energy_above_hull_meV_per_atom": 0, "magnetic_order": "ferromagnetic"}, "notes_on_the_results": {"notes": ["Within 1.5 eV of the Fermi level the density of states, per eV and atom and averaged over about 0.1 eV, is highest (0.99) at −0.70 eV. Within 1.5 eV of the Fermi level it is lowest (0.13) at +0.10 eV."]}, "run_times": {"this_property": ["Our DFT code, r²SCAN single point with density of states (8 atoms, 10×10×10 k-mesh, 18×18×18 k-mesh for the density of states, spin-polarised): 63 s on 16 vCPUs (AMD EPYC)."]}}